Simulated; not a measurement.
{"formula": "H2SI2", "space_group": "P2_1/c", "property": "Bader charges", "method": {"name": "r²SCAN+rVV10, with Bader's analysis of the density", "program": "our DFT code", "known_error": "In our tests on over 100 crystals, our DFT code's and VASP's mean charges of an element differed by 0.01 e in the median, and by about 0.3 e at most, in perchlorates, where our DFT code's match a calculation with all the electrons."}, "notes": ["Sites are numbered by element in the order of the structure's list, and are given only where an element's atoms differ by 0.05 e or more.", "A Bader charge is not an oxidation state: in a salt it's usually smaller, and in an alloy it also counts how the atoms share the space.", "Our own script averages the atoms' charges, and gives any maximum of the density on a bond between two like atoms of a non-metal or metalloid to those atoms.", "The values leave out spin–orbit coupling.", "The remaining notes are on the crystal's structure and ground state.", "With spin–orbit coupling a gap in r²SCAN+rVV10 is usually too narrow, so it needn't be nearer the real one than the gap without."], "caution": "The crystal's structure or ground state is in some doubt; see the notes after the results.", "structure": {"cell": {"a": 6.144, "b": 8.152, "c": 10.655, "beta": 101.27}, "sites": [["H", "4e", 0.1118, 0.1315, 0.3418], ["H", "4e", 0.3036, 0.1857, 0.9116], ["S", "4e", 0.2536, 0.1636, 0.4532], ["I", "4e", 0.0773, 0.7202, 0.4211], ["I", "4e", 0.3994, 0.5902, 0.2911]], "relaxed_in": "r²SCAN+rVV10", "starting_structure": "a guess, made by putting other elements into another crystal's structure, and relaxing or resizing it with learned potentials"}, "values": {"mean_charges_e": {"H": 0.07, "S": 0.05, "I": -0.09}, "charges_of_unlike_sites_e": {"I1": 0.06, "I2": -0.23}, "mean_basin_volumes_Å3": {"H": 6.1, "S": 25.9, "I": 45.8}}, "ground_state": {"method": "r²SCAN+rVV10", "program": "our DFT code", "energy_above_hull_meV_per_atom": 2, "magnetic_order": "none"}, "notes_on_the_results": {"notes": ["The remaining notes are on the crystal's structure and ground state.", "The crystal's relaxation moved far from the starting structure.", "In our tests on crystals of molecules, so narrow a gap in r²SCAN+rVV10 was typically 25 to 40% narrower than HSE06's, which may itself be too narrow."]}, "run_times": {"this_property": ["Our DFT code, r²SCAN+rVV10 single point with Bader charges (20 atoms, 72 k-points): 8 s on 16 vCPUs (AMD EPYC)."]}}